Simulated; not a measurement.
{"material": "Fm-3m VN(100) on F-43m BAs(110)", "family": "metals on semiconductors and insulators", "design": {"substrate": "BAs", "film": "VN", "fit": 1}, "method": "One abrupt interface between two stoichiometric slabs in vacuum, at 0 K, with the film strained to the substrate. Indices are on the axes of each space group's standard setting. Each crystal was relaxed beforehand in r²SCAN+rVV10 in VASP. The learned potential PET-MAD ranked its faces and endings, and with D3 chose the arrangement, and but for magnetic metals and some other magnets set the film's thinning and inner displacements and each slab's far face, which DFT holds as they are. r²SCAN+rVV10 in our DFT code (PAW, 480 eV, dipole correction) relaxed up to 6 Å on each side of the interface, and the same atoms of each slab alone, for up to three pairs of endings. The values are those of the pair with the highest work of separation less the cost of its two cuts, which is the potential's less what the bare slabs gain in DFT. Band edges are those of the unstrained bulk crystals in HSE06, plus any spin–orbit shift from r²SCAN in VASP, lined up by the atoms' potentials in each slab's middle, and followed to the interface along any field there.", "check_against_measurements": {"summary": "The barriers were compared with published measurements on 249 pairs, whatever face was measured and with a pair's two barriers related by its measured gap, and were 0.45 eV off for electrons and 0.53 for holes (root mean square), with the largest misses on wide gaps. Their differences between two substrates under one metal beat predicting none, though for electrons only narrowly without the gaps of over 5 eV, but those between two metals on one substrate didn't: they were 0.44 eV off against 0.38, though 70% of those measured at 0.2 eV or more had the right sign. The works were compared with those of 62 pairs, mostly from liquid drops on ceramics or glass and then raised by 28% (the median by which the solid metals' calculated surface energies exceed their liquids' measured surface tensions), and were 0.76 J/m² too high on average, most of all on nitrides, SiC and diamond, and their differences were worse than predicting none (1.04 against 0.54 J/m²). The dipole is unchecked. Where two metals' barriers were calculated to differ by 0.65 eV or more, the measured difference was typically a third of that, so a ranking of metals is the calculation's, and may not hold in real contacts. The 25 electron barriers that were calculated at 0.6 eV or less, with 1.5 eV or more for holes, were 0.5 eV too low on average. About a fifth of the library was added after this comparison: most of its magnets, ordered alloys and semimetals, every crystal of over 24 atoms, and those with Pr, Nd or a noble gas. Eleven electron barriers with those metals, seven of them Cr's, were then 0.77 eV off, or 0.43 without Cr on BN, which was 2.2 eV too low. Three more were stopped unfinished.", "properties": {"electron barrier": {"bar": "missed, with an error in a change of substrate of 0.63 eV, against a bar of 0.40 and 1.31 for predicting no change", "least_change_taken_as_resolved": "0.65 eV"}, "hole barrier": {"bar": "missed, with an error in a change of substrate of 0.80 eV, against a bar of 0.40 and 1.71 for predicting no change", "least_change_taken_as_resolved": "0.8 eV"}}, "failed": {"a barrier's change between two metals on one substrate": "an error of 0.44 eV, against a bar of 0.40 and 0.38 for predicting no change", "work of separation": "an error in a change of 1.04 J/m², against a bar of 0.45 and 0.54 for predicting no change"}}, "known_limit": "Against measurements of liquid metals on crystals with a gap, this method's works of separation did worse than predicting no change. They are those of ideal, clean faces, and can be many times the measured ones, above all on diamond, SiC and nitrides. Our DFT code often warns that a k-mesh, which is shifted off Γ, lacks the crystal's symmetry. For 107 bulk crystals with that warning, the HSE06 gaps were within 0.1 eV of VASP's. Its effect on the slabs is untested.", "warnings": ["VN is taken to have no magnetic order, and so has no spin here, whether or not r²SCAN would give it a moment.", "Nothing tests how far the two crystals would react in time, or whether this interface could be grown. Other faces, endings or oxygen contents can give very different values."], "caution": "Some of these results are doubtful; see the notes after them.", "substrate": {"formula": "BAs", "space_group": "F-43m", "lattice_lengths_A": [4.78, 4.78, 4.78], "face": "(110)", "cells_in_the_ending": 1, "outer_planes_before_relaxing": "BAs, BAs at 1.7 Å", "on_the_relaxed_bare_face": "each element's outermost atom lies at a depth of 0.0 Å for As and 0.5 Å for B", "hse06_gap_eV": 1.75, "r2scan_rvv10_gap_without_spin_orbit_coupling_eV": 1.34, "spin_orbit_coupling_included": true, "bare_ionisation_energy_eV": 5.45, "bare_electron_affinity_eV": 3.69}, "film": {"formula": "VN", "space_group": "Fm-3m", "lattice_lengths_A": [4.099, 4.099, 4.099], "face": "(100)", "cells_in_the_ending": 1, "outer_planes_before_relaxing": "VN, VN at 2.0 Å", "on_the_relaxed_bare_face": "each element's outermost atom lies at a depth of 0.0 Å for N and 0.3 Å for V", "note": "The lattice lengths are the unstrained crystal's, and the bare levels the strained film's.", "bare_work_function_eV": 3.78}, "fit": "6 cells of VN(100) on 3 of BAs(110), with [011] along [1-1-2], in 48.5 Å² and 156 atoms; the film is strained by +1.0% and −4.8% in the plane and +1.2% along its normal", "values": {"electron_barrier_eV": 1.59, "hole_barrier_eV": 0.16, "work_of_separation_J_per_m2": 1.01, "shortest_distance_across_A": 2.37, "interface_dipole_eV": -1.5}, "standard_errors": {"electron_barrier_eV": 0.2, "hole_barrier_eV": 0.2, "interface_dipole_eV": 0.2}, "definitions": {"electron_barrier_eV": "The substrate's conduction edge less the Fermi level.", "hole_barrier_eV": "The Fermi level less the substrate's valence edge.", "work_of_separation_J_per_m2": "The energy to part the interface into two relaxed slabs, with the film still strained.", "shortest_distance_across_A": "The shortest distance between an atom of the substrate and one of the film.", "interface_dipole_eV": "How far joining raises the film's levels against the substrate's, from where a common vacuum level puts them.", "standard_errors": "Rough allowances for tied endings, a field in a slab, charge in r²SCAN's bands or a semimetal's gap on the k-mesh. They aren't statistical, and leave out the method's own error."}, "search": ["the learned potential PET-MAD, with D3's dispersion, relaxed 32 placings, and has a work of separation of 1.28 J/m² for this one", "BAs ends, before relaxing and in one cell of its face, in BAs, BAs at 1.7 Å", "VN ends, before relaxing and in one cell of its face, in VN, VN at 2.0 Å"], "other_endings": [], "bonding": "shortest distance across 2.37 Å (V–B, the film's atom first); contacts within 1.17 times their covalent radii and 0.7 Å of both atoms' shortest: V–B 4.1 per nm² at 2.37–2.39 Å, V–As 6.2 per nm² at 2.56–2.64 Å", "structure": {"cell_A": [[3.38, 4.78, 0.0], [-6.761, 4.78, 0.0], [0.0, 0.0, 48.0]], "symbols": "B As B As B As B As B As B As B As B As B As B As B As B As B As B As B As B As B As B As B As B As B As B As B As B As B As B As B As B As B As B As B As B As B As B As B As B As B As B As B As B As B As B As V N V N V N V N V N V N V N V N V N V N V N V N V N V N V N V N V N V N V N V N V N V N V N V N V N V N V N V N V N V N V N V N V N V N V N V N", "substrate_atoms": 84, "positions_from_the_learned_potential_A": [[-1.69, 6.9, 7.05], [-3.38, 5.9, 6.52], [-3.38, 9.56, 8.35], [-5.07, 3.61, 8.37], [-1.69, 7.16, 10.07], [-3.38, 5.97, 10.05], [-3.38, 4.78, 11.74], [-1.69, 8.37, 11.74], [-1.69, 7.17, 13.43], [-3.38, 5.98, 13.43], [-3.38, 4.78, 15.12], [-5.07, 3.59, 15.12], [-1.69, 7.17, 16.81], [-3.38, 5.98, 16.81], [-3.38, 9.56, 18.5], [-5.07, 3.59, 18.5], [-1.69, 7.17, 20.2], [-3.38, 5.98, 20.2], [-3.38, 4.78, 21.89], [-5.07, 3.59, 21.89], [-1.69, 7.17, 23.58], [-3.38, 5.98, 23.58], [-3.37, 4.78, 25.27], [-5.07, 3.6, 25.26], [-1.69, 7.19, 26.94], [-3.37, 6.0, 26.96], [-3.39, 4.89, 28.64], [-5.04, 3.61, 28.62], [-5.07, 6.9, 7.05], [-0.0, 1.12, 6.52], [-0.0, 4.78, 8.35], [1.69, 3.61, 8.37], [-5.07, 7.16, 10.07], [0.0, 1.19, 10.05], [0.0, 0.0, 11.74], [1.69, 3.59, 11.74], [1.69, 2.39, 13.43], [0.0, 1.2, 13.43], [0.0, 0.0, 15.12], [1.69, 3.59, 15.12], [-5.07, 7.17, 16.81], [0.0, 1.2, 16.81], [-0.0, 4.78, 18.5], [1.69, 3.59, 18.5], [1.69, 2.39, 20.2], [0.0, 1.2, 20.2], [0.0, 0.0, 21.89], [1.69, 3.59, 21.89], [-5.07, 7.17, 23.58], [-0.0, 1.2, 23.58], [3.37, 4.76, 25.27], [1.68, 3.57, 25.25], [-5.09, 7.1, 26.87], [-0.02, 1.14, 27.01], [-3.44, 9.43, 28.63], [1.64, 3.43, 28.58], [-1.69, 2.12, 7.05], [-0.0, 5.9, 6.52], [-3.38, 4.78, 8.35], [-1.69, 3.61, 8.37], [-1.69, 2.38, 10.07], [0.0, 5.97, 10.05], [0.0, 4.78, 11.74], [-1.69, 3.59, 11.74], [-1.69, 2.39, 13.43], [0.0, 5.98, 13.43], [0.0, 4.78, 15.12], [-1.69, 3.59, 15.12], [-1.69, 2.39, 16.81], [0.0, 5.98, 16.81], [-3.38, 4.78, 18.5], [-1.69, 3.59, 18.5], [-1.69, 2.39, 20.2], [0.0, 5.98, 20.2], [0.0, 4.78, 21.89], [-1.69, 3.59, 21.89], [-1.69, 2.39, 23.58], [-0.0, 5.98, 23.58], [0.0, 4.78, 25.25], [-1.68, 3.59, 25.26], [-1.66, 2.37, 26.93], [0.01, 6.04, 26.94], [0.01, 4.56, 28.26], [-1.73, 3.67, 28.55], [-2.81, 3.7, 41.21], [0.86, 6.49, 41.48], [-1.38, 8.08, 39.41], [-2.79, 3.7, 39.27], [-2.8, 3.7, 37.22], [-1.39, 8.09, 37.22], [-1.53, 7.9, 35.26], [-2.91, 3.53, 35.15], [-2.84, 3.59, 33.02], [-1.49, 7.95, 33.14], [-1.59, 7.76, 31.1], [-3.0, 3.49, 31.08], [-0.55, 2.1, 41.21], [3.11, 4.89, 41.48], [0.87, 6.49, 39.41], [-0.54, 2.11, 39.27], [-0.54, 2.11, 37.22], [0.86, 6.49, 37.22], [0.67, 6.31, 35.28], [-0.68, 1.91, 35.12], [-0.64, 1.91, 32.97], [0.73, 6.34, 33.14], [0.74, 6.31, 31.2], [-0.66, 1.97, 30.93], [-5.06, 5.29, 41.21], [-1.39, 8.08, 41.48], [3.12, 4.9, 39.41], [-5.05, 5.29, 39.27], [-5.05, 5.3, 37.22], [3.12, 4.9, 37.22], [3.02, 4.66, 35.28], [-5.18, 5.14, 35.15], [-5.26, 5.21, 32.97], [3.0, 4.69, 33.12], [3.06, 4.89, 31.02], [-5.16, 5.14, 31.02], [-1.12, 6.09, 41.21], [-0.83, 4.1, 41.48], [-3.07, 5.69, 39.41], [-1.1, 6.09, 39.27], [-1.11, 6.1, 37.22], [-3.08, 5.7, 37.22], [-3.24, 5.48, 35.28], [-1.25, 5.91, 35.13], [-1.29, 5.96, 32.97], [-3.23, 5.51, 33.13], [-3.22, 5.5, 31.0], [-1.22, 5.86, 30.92], [1.14, 4.49, 41.21], [1.42, 2.5, 41.48], [-0.82, 4.1, 39.41], [1.15, 4.5, 39.27], [1.15, 4.5, 37.22], [-0.83, 4.1, 37.22], [-0.92, 3.88, 35.27], [1.04, 4.36, 35.15], [1.07, 4.35, 32.99], [-0.91, 3.94, 33.14], [-1.06, 3.85, 31.08], [1.02, 4.38, 31.05], [-3.37, 7.68, 41.21], [-3.08, 5.69, 41.48], [1.43, 2.51, 39.41], [-3.36, 7.68, 39.27], [-3.36, 7.69, 37.22], [1.43, 2.51, 37.22], [1.25, 2.36, 35.27], [-3.49, 7.49, 35.14], [-3.42, 7.45, 32.97], [1.32, 2.37, 33.13], [1.36, 2.42, 31.05], [-3.49, 7.53, 30.97]], "relaxed_positions_A": [[-1.69, 6.9, 7.05], [-3.38, 5.9, 6.52], [-3.38, 9.56, 8.35], [-5.07, 3.61, 8.37], [-1.69, 7.16, 10.07], [-3.38, 5.97, 10.05], [-3.38, 4.78, 11.74], [-1.69, 8.37, 11.74], [-1.69, 7.17, 13.43], [-3.38, 5.98, 13.43], [-3.38, 4.78, 15.12], [-5.07, 3.59, 15.12], [-1.69, 7.17, 16.81], [-3.38, 5.98, 16.81], [-3.38, 9.56, 18.5], [-5.07, 3.59, 18.5], [-1.69, 7.17, 20.2], [-3.38, 5.98, 20.2], [-3.38, 4.78, 21.89], [-5.07, 3.59, 21.89], [-1.69, 7.17, 23.58], [-3.38, 5.98, 23.58], [-3.37, 4.79, 25.27], [-5.07, 3.6, 25.26], [-1.69, 7.19, 26.95], [-3.37, 6.0, 26.97], [-3.39, 4.86, 28.66], [-5.05, 3.63, 28.62], [-5.07, 6.9, 7.05], [-0.0, 1.12, 6.52], [-0.0, 4.78, 8.35], [1.69, 3.61, 8.37], [-5.07, 7.16, 10.07], [0.0, 1.19, 10.05], [0.0, 0.0, 11.74], [1.69, 3.59, 11.74], [1.69, 2.39, 13.43], [0.0, 1.2, 13.43], [0.0, 0.0, 15.12], [1.69, 3.59, 15.12], [-5.07, 7.17, 16.81], [0.0, 1.2, 16.81], [0.0, 4.78, 18.5], [1.69, 3.59, 18.5], [1.69, 2.39, 20.2], [0.0, 1.2, 20.2], [0.0, 0.0, 21.89], [1.69, 3.59, 21.89], [-5.07, 7.17, 23.58], [0.0, 1.2, 23.58], [3.37, 4.77, 25.28], [1.68, 3.57, 25.26], [-5.09, 7.11, 26.89], [-0.02, 1.15, 27.01], [-3.43, 9.47, 28.68], [1.67, 3.47, 28.6], [-1.69, 2.12, 7.05], [-0.0, 5.9, 6.52], [-3.38, 4.78, 8.35], [-1.69, 3.61, 8.37], [-1.69, 2.38, 10.07], [0.0, 5.97, 10.05], [0.0, 4.78, 11.74], [-1.69, 3.59, 11.74], [-1.69, 2.39, 13.43], [0.0, 5.98, 13.43], [0.0, 4.78, 15.12], [-1.69, 3.59, 15.12], [-1.69, 2.39, 16.81], [0.0, 5.98, 16.81], [-3.38, 4.78, 18.5], [-1.69, 3.59, 18.5], [-1.69, 2.39, 20.2], [0.0, 5.98, 20.2], [0.0, 4.78, 21.89], [-1.69, 3.59, 21.89], [-1.69, 2.39, 23.58], [0.0, 5.98, 23.58], [0.01, 4.77, 25.24], [-1.68, 3.59, 25.26], [-1.65, 2.38, 26.94], [0.01, 6.05, 26.92], [0.03, 4.55, 28.23], [-1.71, 3.69, 28.57], [-2.93, 3.58, 41.27], [0.74, 6.37, 41.53], [-1.51, 7.96, 39.46], [-2.92, 3.58, 39.33], [-2.92, 3.58, 37.28], [-1.51, 7.96, 37.28], [-1.51, 7.96, 35.3], [-2.89, 3.58, 35.2], [-2.81, 3.69, 33.03], [-1.49, 8.01, 33.19], [-1.6, 7.82, 31.12], [-3.02, 3.52, 31.07], [-0.68, 1.98, 41.27], [2.99, 4.77, 41.53], [0.75, 6.37, 39.46], [-0.66, 1.99, 39.33], [-0.67, 1.99, 37.28], [0.74, 6.37, 37.28], [0.61, 6.43, 35.31], [-0.71, 1.92, 35.18], [-0.68, 1.92, 32.98], [0.71, 6.4, 33.16], [0.71, 6.37, 31.2], [-0.65, 2.03, 30.92], [-5.18, 5.17, 41.27], [-1.52, 7.96, 41.53], [3.0, 4.78, 39.46], [-5.17, 5.17, 39.33], [-5.17, 5.18, 37.28], [2.99, 4.78, 37.28], [3.1, 4.73, 35.3], [-5.18, 5.22, 35.19], [-5.31, 5.21, 32.98], [2.97, 4.7, 33.15], [3.07, 4.99, 31.01], [-5.17, 5.21, 31.0], [-1.24, 5.97, 41.27], [-0.95, 3.98, 41.53], [-3.2, 5.57, 39.46], [-1.22, 5.97, 39.33], [-1.23, 5.97, 37.28], [-3.2, 5.57, 37.28], [-3.27, 5.48, 35.3], [-1.29, 5.93, 35.19], [-1.29, 6.03, 32.98], [-3.25, 5.55, 33.14], [-3.25, 5.46, 30.97], [-1.26, 5.89, 30.96], [1.01, 4.37, 41.27], [1.3, 2.38, 41.53], [-0.94, 3.98, 39.46], [1.03, 4.38, 39.33], [1.02, 4.38, 37.28], [-0.95, 3.98, 37.28], [-0.8, 3.89, 35.3], [1.08, 4.48, 35.2], [1.08, 4.39, 33.03], [-0.89, 3.99, 33.19], [-1.07, 3.86, 31.13], [1.02, 4.44, 31.05], [-3.49, 7.56, 41.27], [-3.21, 5.57, 41.53], [1.31, 2.39, 39.46], [-3.48, 7.56, 39.33], [-3.48, 7.57, 37.28], [1.3, 2.39, 37.28], [1.19, 2.52, 35.31], [-3.5, 7.53, 35.2], [-3.43, 7.44, 33.0], [1.3, 2.38, 33.17], [1.42, 2.56, 31.06], [-3.48, 7.58, 30.99]], "largest_force_eV_per_A": 0.047}, "notes_on_the_results": {"warnings": ["The Fermi level has reached r²SCAN's own valence band, whose carriers hold it back, so the barriers are less sure. The edges are read just behind the relaxed atoms."]}, "run_times": ["structure search with the learned potential PET-MAD and D3 (156 atoms): 370 s on 16 vCPUs (AMD EPYC).", "r²SCAN+rVV10 potentials and edges of a bulk crystal in our DFT code (2 atoms): 4 s on 16 vCPUs (AMD EPYC).", "HSE06 band edges of a bulk crystal in our DFT code (2 atoms): 8 s on 16 vCPUs (Intel Xeon).", "r²SCAN+rVV10 relaxation of a slab in our DFT code, 4 runs (72 to 156 atoms): 65 to 1,225 s each on 16 vCPUs (AMD EPYC).", "r²SCAN+rVV10 single point of a slab in our DFT code, 3 runs (72 to 156 atoms): 83 to 298 s each on 16 vCPUs (AMD EPYC, Intel Xeon)."]}